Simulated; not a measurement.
{"material": "Fm-3m RbF(100) on P4₂/mnm MgH₂(100)", "family": "junctions of semiconductors and insulators", "design": {"substrate": "MgH2", "film": "RbF", "fit": 1}, "method": "One abrupt interface between two stoichiometric slabs in vacuum, at 0 K, with the film strained to the substrate. Indices are on the axes of each space group's standard setting. Each crystal was relaxed beforehand in r²SCAN+rVV10 in VASP. The learned potential PET-MAD ranked its faces and endings, and with D3 chose the arrangement, and but for magnetic metals and some other magnets set the film's thinning and inner displacements and each slab's far face, which DFT holds as they are. r²SCAN+rVV10 in our DFT code (PAW, 480 eV, dipole correction) relaxed up to 6 Å on each side of the interface, and the same atoms of each slab alone, for up to three pairs of endings. The values are those of the pair with the highest work of separation less the cost of its two cuts, which is the potential's less what the bare slabs gain in DFT. Band edges are those of the unstrained bulk crystals in HSE06, plus any spin–orbit shift from r²SCAN in VASP, lined up by the atoms' potentials in each slab's middle, and followed to the interface along any field there.", "check_against_measurements": {"summary": "The valence offsets were compared with published measurements on 103 pairs, whatever face was measured, and the conduction offsets on 40, many of them derived from measured gaps. They were 0.91 and 0.93 eV off (root mean square). Half of the valence offsets were within 0.38 eV, but 19 missed by over 1 eV, and the worst by 3.9 eV. Sorted afterwards, those with a face that is said to be made neutral by a partly filled plane, or with a warning of a field, did no better than predicting no change, and those with a gap of over 6 eV were about 1.2 eV off. The work and the dipole are unchecked. About a fifth of the library was added after this comparison: most of its magnets, ordered alloys and semimetals, every crystal of over 24 atoms, and those with Pr, Nd or a noble gas.", "properties": {"valence offset": {"bar": "missed, with a mean error in a change of 0.92 eV, against a bar of 0.35 and 1.76 for predicting no change", "least_change_taken_as_resolved": "0.95 eV"}, "conduction offset": {"bar": "missed, with a mean error in a change of 0.70 eV, against a bar of 0.35 and 1.42 for predicting no change", "least_change_taken_as_resolved": "0.95 eV"}}}, "known_limit": "Our DFT code often warns that a k-mesh, which is shifted off Γ, lacks the crystal's symmetry. For 107 bulk crystals with that warning, the HSE06 gaps were within 0.1 eV of VASP's. Its effect on the slabs is untested.", "warnings": ["Nothing tests how far the two crystals would react in time, or whether this interface could be grown. Other faces, endings or oxygen contents can give very different values."], "caution": "Some of these results are doubtful; see the notes after them.", "substrate": {"formula": "MgH2", "space_group": "P4_2/mnm", "lattice_lengths_A": [4.468, 4.468, 2.988], "face": "(100)", "cells_in_the_ending": 1, "outer_planes_before_relaxing": "H, Mg at 0.9 Å, H at 1.7 Å, H at 2.2 Å", "on_the_relaxed_bare_face": "each element's outermost atom lies at a depth of 0.0 Å for H and 1.0 Å for Mg", "hse06_gap_eV": 4.88, "r2scan_rvv10_gap_without_spin_orbit_coupling_eV": 4.37, "spin_orbit_coupling_included": false, "bare_ionisation_energy_eV": 7.32, "bare_electron_affinity_eV": 2.44}, "film": {"formula": "RbF", "space_group": "Fm-3m", "lattice_lengths_A": [5.588, 5.588, 5.588], "face": "(100)", "cells_in_the_ending": 1, "outer_planes_before_relaxing": "RbF, RbF at 2.8 Å", "on_the_relaxed_bare_face": "each element's outermost atom lies at a depth of 0.0 Å for Rb and 0.1 Å for F", "note": "The lattice lengths are the unstrained crystal's, and the bare levels the strained film's.", "hse06_gap_eV": 7.74, "r2scan_rvv10_gap_without_spin_orbit_coupling_eV": 6.35, "spin_orbit_coupling_included": true, "bare_ionisation_energy_eV": 7.36, "bare_electron_affinity_eV": -0.38}, "fit": "5 cells of RbF(100) on 6 of MgH₂(100), with [031] along [010], in 80.1 Å² and 232 atoms; the film is strained by +1.4% and +1.1% in the plane and −0.3% along its normal", "values": {"valence_offset_eV": -3.12, "conduction_offset_eV": -0.26, "work_of_separation_J_per_m2": 0.32, "shortest_distance_across_A": 1.92, "interface_dipole_eV": -3.08, "alignment": "staggered (type II), with the lower conduction edge in RbF and the higher valence edge in MgH₂"}, "standard_errors": {}, "definitions": {"valence_offset_eV": "The film's valence edge less the substrate's.", "conduction_offset_eV": "The film's conduction edge less the substrate's.", "work_of_separation_J_per_m2": "The energy to part the interface into two relaxed slabs, with the film still strained.", "shortest_distance_across_A": "The shortest distance between an atom of the substrate and one of the film.", "interface_dipole_eV": "How far joining raises the film's levels against the substrate's, from where a common vacuum level puts them."}, "search": ["the learned potential PET-MAD, with D3's dispersion, relaxed 32 placings, and has a work of separation of 0.41 J/m² for this one", "MgH₂ ends, before relaxing and in one cell of its face, in H, Mg at 0.9 Å, H at 1.7 Å, H at 2.2 Å", "RbF ends, before relaxing and in one cell of its face, in RbF, RbF at 2.8 Å"], "other_endings": [], "bonding": "shortest distance across 1.92 Å (F–Mg, the film's atom first); contacts within 1.17 times their covalent radii and 0.7 Å of both atoms' shortest: F–Mg 2.5 per nm² at 1.92–1.94 Å, Rb–H 5.0 per nm² at 2.66–2.92 Å, Rb–Mg 1.2 per nm² at 3.61 Å", "structure": {"cell_A": [[0.0, 8.935, 0.0], [-8.963, 0.0, 0.0], [0.0, 0.0, 53.76]], "symbols": "H Mg H H Mg H H Mg H H Mg H H Mg H H Mg H H Mg H H Mg H H Mg H H Mg H H Mg H H Mg H H Mg H H Mg H H Mg H H Mg H H Mg H H Mg H H Mg H H Mg H H Mg H H Mg H H Mg H H Mg H H Mg H H Mg H H Mg H H Mg H H Mg H H Mg H H Mg H H Mg H H Mg H H Mg H H Mg H H Mg H H Mg H H Mg H H Mg H H Mg H H Mg H H Mg H H Mg H H Mg H H Mg H H Mg H H Mg H H Mg H H Mg H H Mg H H Mg H H Mg H H Mg H H Mg H Rb F Rb F Rb F Rb F Rb F Rb F Rb F Rb F Rb F Rb F Rb F Rb F Rb F Rb F Rb F Rb F Rb F Rb F Rb F Rb F Rb F Rb F Rb F Rb F Rb F Rb F Rb F Rb F Rb F Rb F Rb F Rb F Rb F Rb F Rb F", "substrate_atoms": 162, "positions_from_the_learned_potential_A": [[-4.49, 0.66, 7.4], [-5.98, 0.1, 8.37], [-4.48, 3.49, 9.2], [-5.97, 1.29, 9.83], [-4.48, 2.23, 10.64], [-5.97, 3.11, 11.51], [-4.48, 0.88, 12.01], [-5.98, 0.0, 12.86], [-4.48, 3.6, 13.73], [-5.98, 1.36, 14.22], [-4.48, 2.23, 15.1], [-5.98, 3.11, 15.97], [-4.48, 0.87, 16.46], [-5.98, 0.0, 17.33], [-4.48, 3.6, 18.2], [-5.98, 1.36, 18.69], [-4.48, 2.23, 19.56], [-5.98, 3.11, 20.44], [-4.48, 0.87, 20.93], [-5.99, 8.93, 21.78], [-4.48, 3.53, 22.62], [-5.99, 1.32, 23.17], [-4.49, 2.14, 24.0], [-5.94, 3.18, 24.77], [-4.49, 1.03, 25.64], [-5.91, 8.74, 26.11], [-4.56, 4.21, 27.25], [-4.49, 5.13, 7.4], [-5.98, 4.57, 8.37], [-4.48, 7.96, 9.2], [-5.97, 5.76, 9.83], [-4.48, 6.7, 10.64], [-5.97, 7.57, 11.51], [-4.48, 5.34, 12.01], [-5.98, 4.47, 12.86], [-4.48, 8.06, 13.73], [-5.98, 5.83, 14.22], [-4.48, 6.7, 15.1], [-5.98, 7.57, 15.97], [-4.48, 5.34, 16.46], [-5.98, 4.47, 17.33], [-4.48, 8.06, 18.2], [-5.98, 5.83, 18.69], [-4.48, 6.7, 19.56], [-5.98, 7.57, 20.44], [-4.48, 5.34, 20.93], [-5.97, 4.45, 21.78], [-4.47, 8.06, 22.6], [-5.97, 5.8, 23.13], [-4.44, 6.74, 23.96], [-5.98, 7.64, 24.67], [-4.5, 5.4, 25.23], [-6.03, 4.47, 26.09], [-4.54, 7.83, 27.04], [-1.5, 0.66, 7.4], [-2.99, 0.1, 8.37], [-1.5, 3.49, 9.2], [-2.99, 1.29, 9.83], [-1.49, 2.23, 10.64], [-2.99, 3.11, 11.51], [-1.49, 0.88, 12.01], [-2.99, 0.0, 12.86], [-1.49, 3.6, 13.73], [-2.99, 1.36, 14.22], [-1.49, 2.23, 15.1], [-2.99, 3.11, 15.97], [-1.49, 0.87, 16.46], [-2.99, 0.0, 17.33], [-1.49, 3.6, 18.2], [-2.99, 1.36, 18.69], [-1.49, 2.23, 19.56], [-2.99, 3.11, 20.44], [-1.49, 0.87, 20.93], [-2.97, 8.93, 21.79], [-1.5, 3.55, 22.65], [-2.96, 1.3, 23.21], [-1.48, 2.25, 24.11], [-3.06, 3.14, 24.75], [-1.47, 1.0, 25.59], [-2.9, 8.79, 26.59], [-1.71, 3.53, 27.01], [-1.5, 5.13, 7.4], [-2.99, 4.57, 8.37], [-1.5, 7.96, 9.2], [-2.99, 5.76, 9.83], [-1.49, 6.7, 10.64], [-2.99, 7.57, 11.51], [-1.49, 5.34, 12.01], [-2.99, 4.47, 12.86], [-1.49, 8.06, 13.73], [-2.99, 5.83, 14.22], [-1.49, 6.7, 15.1], [-2.99, 7.57, 15.97], [-1.49, 5.34, 16.46], [-2.99, 4.47, 17.33], [-1.49, 8.06, 18.2], [-2.99, 5.83, 18.69], [-1.49, 6.7, 19.56], [-2.99, 7.57, 20.44], [-1.49, 5.34, 20.93], [-2.99, 4.45, 21.81], [-1.49, 8.03, 22.64], [-2.95, 5.83, 23.15], [-1.49, 6.74, 24.09], [-2.98, 7.71, 24.87], [-1.54, 5.49, 25.56], [-3.06, 4.39, 26.08], [-1.24, 7.94, 27.06], [-7.47, 0.66, 7.4], [-0.0, 0.1, 8.37], [-7.47, 3.49, 9.2], [-8.96, 1.29, 9.83], [-7.47, 2.23, 10.64], [-8.96, 3.11, 11.51], [-7.47, 0.88, 12.01], [0.0, 0.0, 12.86], [-7.47, 3.6, 13.73], [0.0, 1.36, 14.22], [-7.47, 2.23, 15.1], [0.0, 3.11, 15.97], [-7.47, 0.87, 16.46], [0.0, 0.0, 17.33], [-7.47, 3.6, 18.2], [0.0, 1.36, 18.69], [-7.47, 2.23, 19.56], [0.0, 3.11, 20.44], [-7.47, 0.87, 20.93], [-0.0, 8.93, 21.81], [-7.48, 3.58, 22.63], [-0.02, 1.35, 23.19], [-7.5, 2.3, 24.04], [-0.01, 3.25, 24.91], [-7.42, 0.96, 25.35], [-8.89, 8.88, 26.11], [-7.39, 3.61, 27.05], [-7.47, 5.13, 7.4], [-0.0, 4.57, 8.37], [-7.47, 7.96, 9.2], [-8.96, 5.76, 9.83], [-7.47, 6.7, 10.64], [-8.96, 7.57, 11.51], [-7.47, 5.34, 12.01], [0.0, 4.47, 12.86], [-7.47, 8.06, 13.73], [0.0, 5.83, 14.22], [-7.47, 6.7, 15.1], [0.0, 7.57, 15.97], [-7.47, 5.34, 16.46], [0.0, 4.47, 17.33], [-7.47, 8.06, 18.2], [0.0, 5.83, 18.69], [-7.47, 6.7, 19.56], [0.0, 7.57, 20.44], [-7.47, 5.34, 20.93], [-0.02, 4.46, 21.8], [-7.47, 8.01, 22.59], [-0.03, 5.78, 23.18], [-7.47, 6.65, 23.95], [-8.9, 7.67, 24.72], [-7.49, 5.58, 25.56], [-0.09, 4.47, 26.61], [-7.39, 8.42, 27.19], [-6.96, 4.3, 46.36], [-0.69, 5.19, 46.31], [-0.68, 5.2, 43.57], [-8.76, 7.87, 43.6], [-3.38, 6.08, 40.78], [-0.69, 5.19, 40.78], [-0.69, 5.19, 37.99], [-1.59, 2.51, 37.99], [-3.38, 6.08, 35.21], [-0.69, 5.19, 35.21], [-0.68, 5.16, 32.47], [-3.28, 6.17, 32.21], [-3.62, 6.05, 29.32], [-0.21, 5.22, 28.4], [-3.38, 6.08, 46.36], [-6.07, 6.98, 46.31], [-6.06, 6.99, 43.57], [-5.18, 0.73, 43.6], [-8.76, 7.87, 40.78], [-6.07, 6.98, 40.78], [-6.07, 6.98, 37.99], [-6.96, 4.3, 37.99], [-8.76, 7.87, 35.21], [-6.07, 6.98, 35.21], [-6.05, 6.98, 32.46], [-8.84, 7.81, 32.35], [-8.61, 7.76, 29.5], [-6.08, 6.91, 29.82], [-5.17, 0.72, 46.36], [-7.86, 1.62, 46.31], [-7.85, 1.62, 43.57], [-6.97, 4.3, 43.6], [-1.59, 2.51, 40.78], [-7.86, 1.62, 40.78], [-7.86, 1.62, 37.99], [-8.76, 7.87, 37.99], [-1.59, 2.51, 35.21], [-7.86, 1.62, 35.21], [-7.86, 1.58, 32.45], [-1.58, 2.53, 32.38], [-1.59, 2.59, 29.49], [-8.03, 1.54, 29.79], [-1.59, 2.51, 46.36], [-4.28, 3.4, 46.31], [-4.27, 3.41, 43.57], [-3.38, 6.09, 43.6], [-6.96, 4.3, 40.78], [-4.28, 3.4, 40.78], [-4.28, 3.4, 37.99], [-5.17, 0.72, 37.99], [-6.96, 4.3, 35.21], [-4.28, 3.4, 35.21], [-4.28, 3.45, 32.49], [-7.03, 4.3, 32.43], [-6.84, 4.18, 29.66], [-4.2, 3.44, 29.89], [-8.76, 7.87, 46.36], [-2.48, 8.76, 46.31], [-2.47, 8.77, 43.57], [-1.59, 2.51, 43.6], [-5.17, 0.72, 40.78], [-2.48, 8.76, 40.78], [-2.48, 8.76, 37.99], [-3.38, 6.08, 37.99], [-5.17, 0.72, 35.21], [-2.48, 8.76, 35.21], [-2.49, 8.83, 32.43], [-5.14, 0.72, 32.35], [-5.37, 0.8, 29.51], [-2.9, 0.53, 28.38]], "relaxed_positions_A": [[-4.49, 0.66, 7.4], [-5.98, 0.1, 8.37], [-4.48, 3.49, 9.2], [-5.97, 1.29, 9.83], [-4.48, 2.23, 10.64], [-5.97, 3.11, 11.51], [-4.48, 0.88, 12.01], [-5.98, 0.0, 12.86], [-4.48, 3.6, 13.73], [-5.98, 1.36, 14.22], [-4.48, 2.23, 15.1], [-5.98, 3.11, 15.97], [-4.48, 0.87, 16.46], [-5.98, 0.0, 17.33], [-4.48, 3.6, 18.2], [-5.98, 1.36, 18.69], [-4.48, 2.23, 19.56], [-5.98, 3.11, 20.44], [-4.48, 0.87, 20.93], [-5.98, 8.93, 21.78], [-4.48, 3.55, 22.64], [-5.99, 1.32, 23.18], [-4.49, 2.15, 24.01], [-5.95, 3.15, 24.79], [-4.48, 1.03, 25.65], [-5.92, 8.77, 26.12], [-4.56, 4.18, 27.27], [-4.49, 5.13, 7.4], [-5.98, 4.57, 8.37], [-4.48, 7.96, 9.2], [-5.97, 5.76, 9.83], [-4.48, 6.7, 10.64], [-5.97, 7.57, 11.51], [-4.48, 5.34, 12.01], [-5.98, 4.47, 12.86], [-4.48, 8.06, 13.73], [-5.98, 5.83, 14.22], [-4.48, 6.7, 15.1], [-5.98, 7.57, 15.97], [-4.48, 5.34, 16.46], [-5.98, 4.47, 17.33], [-4.48, 8.06, 18.2], [-5.98, 5.83, 18.69], [-4.48, 6.7, 19.56], [-5.98, 7.57, 20.44], [-4.48, 5.34, 20.93], [-5.97, 4.45, 21.79], [-4.48, 8.06, 22.62], [-5.98, 5.8, 23.14], [-4.45, 6.74, 23.97], [-5.98, 7.61, 24.72], [-4.51, 5.39, 25.24], [-6.03, 4.45, 26.1], [-4.56, 7.88, 27.1], [-1.5, 0.66, 7.4], [-2.99, 0.1, 8.37], [-1.5, 3.49, 9.2], [-2.99, 1.29, 9.83], [-1.49, 2.23, 10.64], [-2.99, 3.11, 11.51], [-1.49, 0.88, 12.01], [-2.99, 0.0, 12.86], [-1.49, 3.6, 13.73], [-2.99, 1.36, 14.22], [-1.49, 2.23, 15.1], [-2.99, 3.11, 15.97], [-1.49, 0.87, 16.46], [-2.99, 0.0, 17.33], [-1.49, 3.6, 18.2], [-2.99, 1.36, 18.69], [-1.49, 2.23, 19.56], [-2.99, 3.11, 20.44], [-1.49, 0.87, 20.93], [-2.97, 8.93, 21.8], [-1.5, 3.56, 22.67], [-2.96, 1.31, 23.21], [-1.48, 2.25, 24.12], [-3.05, 3.12, 24.79], [-1.47, 1.0, 25.61], [-2.9, 8.8, 26.66], [-1.72, 3.55, 27.05], [-1.5, 5.13, 7.4], [-2.99, 4.57, 8.37], [-1.5, 7.96, 9.2], [-2.99, 5.76, 9.83], [-1.49, 6.7, 10.64], [-2.99, 7.57, 11.51], [-1.49, 5.34, 12.01], [-2.99, 4.47, 12.86], [-1.49, 8.06, 13.73], [-2.99, 5.83, 14.22], [-1.49, 6.7, 15.1], [-2.99, 7.57, 15.97], [-1.49, 5.34, 16.46], [-2.99, 4.47, 17.33], [-1.49, 8.06, 18.2], [-2.99, 5.83, 18.69], [-1.49, 6.7, 19.56], [-2.99, 7.57, 20.44], [-1.49, 5.34, 20.93], [-2.98, 4.45, 21.81], [-1.49, 8.04, 22.65], [-2.95, 5.83, 23.16], [-1.5, 6.73, 24.09], [-2.99, 7.69, 24.92], [-1.54, 5.49, 25.56], [-3.06, 4.4, 26.09], [-1.22, 7.93, 27.09], [-7.47, 0.66, 7.4], [-0.0, 0.1, 8.37], [-7.47, 3.49, 9.2], [-8.96, 1.29, 9.83], [-7.47, 2.23, 10.64], [-8.96, 3.11, 11.51], [-7.47, 0.88, 12.01], [0.0, 0.0, 12.86], [-7.47, 3.6, 13.73], [0.0, 1.36, 14.22], [-7.47, 2.23, 15.1], [0.0, 3.11, 15.97], [-7.47, 0.87, 16.46], [0.0, 0.0, 17.33], [-7.47, 3.6, 18.2], [0.0, 1.36, 18.69], [-7.47, 2.23, 19.56], [0.0, 3.11, 20.44], [-7.47, 0.87, 20.93], [-0.0, 8.93, 21.81], [-7.47, 3.58, 22.64], [-0.02, 1.35, 23.2], [-7.5, 2.29, 24.04], [-0.01, 3.24, 24.94], [-7.42, 0.94, 25.34], [-8.89, 8.88, 26.12], [-7.4, 3.6, 27.09], [-7.47, 5.13, 7.4], [-0.0, 4.57, 8.37], [-7.47, 7.96, 9.2], [-8.96, 5.76, 9.83], [-7.47, 6.7, 10.64], [-8.96, 7.57, 11.51], [-7.47, 5.34, 12.01], [0.0, 4.47, 12.86], [-7.47, 8.06, 13.73], [0.0, 5.83, 14.22], [-7.47, 6.7, 15.1], [0.0, 7.57, 15.97], [-7.47, 5.34, 16.46], [0.0, 4.47, 17.33], [-7.47, 8.06, 18.2], [0.0, 5.83, 18.69], [-7.47, 6.7, 19.56], [0.0, 7.57, 20.44], [-7.47, 5.34, 20.93], [-0.01, 4.46, 21.8], [-7.47, 8.03, 22.62], [-0.03, 5.79, 23.18], [-7.48, 6.65, 23.96], [-8.91, 7.64, 24.75], [-7.49, 5.57, 25.58], [-0.09, 4.49, 26.66], [-7.39, 8.44, 27.22], [-6.97, 4.31, 46.4], [-0.7, 5.2, 46.35], [-0.68, 5.21, 43.61], [-8.76, 7.88, 43.64], [-3.38, 6.09, 40.82], [-0.69, 5.2, 40.82], [-0.69, 5.2, 38.03], [-1.59, 2.52, 38.03], [-3.38, 6.09, 35.25], [-0.69, 5.2, 35.25], [-0.7, 5.17, 32.49], [-3.29, 6.17, 32.31], [-3.61, 6.05, 29.35], [-0.21, 5.22, 28.46], [-3.38, 6.09, 46.4], [-6.07, 6.99, 46.35], [-6.06, 7.0, 43.61], [-5.18, 0.74, 43.64], [-8.76, 7.88, 40.82], [-6.07, 6.99, 40.82], [-6.07, 6.99, 38.03], [-6.97, 4.31, 38.03], [-8.76, 7.88, 35.25], [-6.07, 6.99, 35.25], [-6.05, 6.99, 32.5], [-8.84, 7.81, 32.4], [-8.6, 7.77, 29.54], [-6.06, 6.92, 29.88], [-5.18, 0.73, 46.4], [-7.87, 1.62, 46.35], [-7.85, 1.63, 43.61], [-6.97, 4.31, 43.64], [-1.59, 2.52, 40.82], [-7.86, 1.63, 40.82], [-7.86, 1.63, 38.03], [-8.76, 7.88, 38.03], [-1.59, 2.52, 35.25], [-7.86, 1.63, 35.25], [-7.86, 1.58, 32.49], [-1.58, 2.53, 32.45], [-1.59, 2.6, 29.53], [-8.0, 1.57, 29.85], [-1.59, 2.52, 46.4], [-4.28, 3.41, 46.35], [-4.27, 3.42, 43.61], [-3.39, 6.1, 43.64], [-6.97, 4.31, 40.82], [-4.28, 3.41, 40.82], [-4.28, 3.41, 38.03], [-5.17, 0.73, 38.03], [-6.97, 4.31, 35.25], [-4.28, 3.41, 35.25], [-4.28, 3.45, 32.53], [-7.03, 4.31, 32.49], [-6.83, 4.2, 29.7], [-4.2, 3.43, 29.96], [-8.76, 7.88, 46.4], [-2.49, 8.77, 46.35], [-2.48, 8.78, 43.61], [-1.59, 2.52, 43.64], [-5.17, 0.73, 40.82], [-2.49, 8.77, 40.82], [-2.49, 8.77, 38.03], [-3.38, 6.09, 38.03], [-5.17, 0.73, 35.25], [-2.49, 8.77, 35.25], [-2.49, 8.83, 32.45], [-5.14, 0.73, 32.43], [-5.36, 0.82, 29.55], [-2.87, 0.49, 28.48]], "largest_force_eV_per_A": 0.07}, "notes_on_the_results": {"warnings": ["The joined cell has rearranged, moving an atom of F in RbF by 1.4 Å, and another search could end elsewhere."]}, "run_times": ["structure search with the learned potential PET-MAD and D3 (232 atoms): 463 s on 16 vCPUs (AMD EPYC).", "r²SCAN+rVV10 potentials and edges of a bulk crystal in our DFT code, 2 runs (2 to 6 atoms): 4 to 7 s each on 16 vCPUs (AMD EPYC).", "HSE06 band edges of a bulk crystal in our DFT code, 2 runs (2 to 6 atoms): 4 s each on 16 vCPUs (AMD EPYC).", "r²SCAN+rVV10 relaxation of a slab in our DFT code, 3 runs (70 to 232 atoms): 37 to 298 s each on 16 vCPUs (Intel Xeon).", "r²SCAN+rVV10 single point of a slab in our DFT code, 3 runs (70 to 232 atoms): 54 to 372 s each on 16 vCPUs (Intel Xeon)."]}